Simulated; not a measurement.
{"material": "I4/mmm Bi₂O₂Se(103) on F-43m GaP(110)", "family": "junctions of semiconductors and insulators", "design": {"substrate": "GaP", "film": "Bi2O2Se", "fit": 1}, "method": "One abrupt interface between two stoichiometric slabs in vacuum, at 0 K, with the film strained to the substrate. Indices are on the axes of each space group's standard setting. Each crystal was relaxed beforehand in r²SCAN+rVV10 in VASP. The learned potential PET-MAD ranked its faces and endings, and with D3 chose the arrangement, and but for magnetic metals and some other magnets set the film's thinning and inner displacements and each slab's far face, which DFT holds as they are. r²SCAN+rVV10 in our DFT code (PAW, 480 eV, dipole correction) relaxed up to 6 Å on each side of the interface, and the same atoms of each slab alone, for up to three pairs of endings. The values are those of the pair with the highest work of separation less the cost of its two cuts, which is the potential's. Band edges are those of the unstrained bulk crystals in HSE06, plus any spin–orbit shift, lined up by the atoms' potentials in each slab's middle, and followed to the interface along any field there. The spin–orbit shifts of Bi₂O₂Se are HSE06's own, on that build. They're how far the whole zone's edges move, against the mean potential, when the coupling is turned on. The spin–orbit shifts of GaP are from r²SCAN in VASP.", "check_against_measurements": {"summary": "The valence offsets were compared with published measurements on 103 pairs, whatever face was measured, and the conduction offsets on 40, many of them derived from measured gaps. They were 0.91 and 0.93 eV off (root mean square). Half of the valence offsets were within 0.38 eV, but 19 missed by over 1 eV, and the worst by 3.9 eV. Sorted afterwards, those with a face that is said to be made neutral by a partly filled plane, or with a warning of a field, did no better than predicting no change, and those with a gap of over 6 eV were about 1.2 eV off. The work and the dipole are unchecked. About a fifth of the library was added after this comparison: most of its magnets, ordered alloys and semimetals, every crystal of over 24 atoms, and those with Pr, Nd or a noble gas.", "properties": {"valence offset": {"bar": "missed, with a mean error in a change of 0.92 eV, against a bar of 0.35 and 1.76 for predicting no change", "least_change_taken_as_resolved": "0.95 eV"}, "conduction offset": {"bar": "missed, with a mean error in a change of 0.70 eV, against a bar of 0.35 and 1.42 for predicting no change", "least_change_taken_as_resolved": "0.95 eV"}}}, "known_limit": "Our DFT code often warns that a k-mesh, which is shifted off Γ, lacks the crystal's symmetry. For 107 bulk crystals with that warning, the HSE06 gaps were within 0.1 eV of VASP's. Its effect on the slabs is untested.", "warnings": ["Nothing tests how far the two crystals would react in time, or whether this interface could be grown. Other faces, endings or oxygen contents can give very different values."], "caution": "Some of these results are doubtful; see the notes after them.", "substrate": {"formula": "GaP", "space_group": "F-43m", "lattice_lengths_A": [5.434, 5.434, 5.434], "face": "(110)", "cells_in_the_ending": 1, "outer_planes_before_relaxing": "GaP, GaP at 1.9 Å", "on_the_relaxed_bare_face": "each element's outermost atom lies at a depth of 0.0 Å for P and 0.6 Å for Ga", "hse06_gap_eV": 2.21, "r2scan_rvv10_gap_without_spin_orbit_coupling_eV": 1.79, "spin_orbit_coupling_included": true, "bare_ionisation_energy_eV": 5.75, "bare_electron_affinity_eV": 3.54}, "film": {"formula": "Bi2O2Se", "space_group": "I4/mmm", "lattice_lengths_A": [3.884, 3.884, 12.224], "face": "(103)", "cells_in_the_ending": 1, "outer_planes_before_relaxing": "O, BiSe at 0.6 Å, Bi at 0.9 Å, O at 1.4 Å", "on_the_relaxed_bare_face": "each element's outermost atom lies at a depth of 0.0 Å for O, 0.7 Å for Bi and 0.9 Å for Se", "note": "The lattice lengths are the unstrained crystal's, and the bare levels the strained film's.", "hse06_gap_eV": 0.86, "r2scan_rvv10_gap_without_spin_orbit_coupling_eV": 0.85, "spin_orbit_coupling_included": true, "bare_ionisation_energy_eV": 5.5, "bare_electron_affinity_eV": 4.64}, "fit": "2 cells of Bi₂O₂Se(103) on 3 of GaP(110), with [010] along [1-10], in 62.6 Å² and 140 atoms; the film is strained by −1.1% and −3.5% in the plane and +3.4% along its normal", "values": {"valence_offset_eV": -0.21, "conduction_offset_eV": -1.56, "work_of_separation_J_per_m2": 0.84, "shortest_distance_across_A": 1.64, "interface_dipole_eV": -0.46, "alignment": "staggered (type II), with the lower conduction edge in Bi₂O₂Se and the higher valence edge in GaP"}, "standard_errors": {}, "definitions": {"valence_offset_eV": "The film's valence edge less the substrate's.", "conduction_offset_eV": "The film's conduction edge less the substrate's.", "work_of_separation_J_per_m2": "The energy to part the interface into two relaxed slabs, with the film still strained.", "shortest_distance_across_A": "The shortest distance between an atom of the substrate and one of the film.", "interface_dipole_eV": "How far joining raises the film's levels against the substrate's, from where a common vacuum level puts them."}, "search": ["the learned potential PET-MAD, with D3's dispersion, relaxed 32 placings, and has a work of separation of 0.81 J/m² for this one", "GaP ends, before relaxing and in one cell of its face, in GaP, GaP at 1.9 Å", "Bi₂O₂Se ends, before relaxing and in one cell of its face, in O, BiSe at 0.6 Å, Bi at 0.9 Å, O at 1.4 Å"], "other_endings": [], "bonding": "shortest distance across 1.64 Å (O–P, the film's atom first); contacts within 1.17 times their covalent radii and 0.7 Å of both atoms' shortest: O–P 1.6 per nm² at 1.64 Å, O–Ga 1.6 per nm² at 1.99 Å, Se–Ga 1.6 per nm² at 2.56 Å, Bi–Ga 1.6 per nm² at 2.77 Å, Bi–P 1.6 per nm² at 2.81 Å", "structure": {"cell_A": [[3.843, 0.0, 0.0], [0.0, 16.303, 0.0], [0.0, 0.0, 56.0]], "symbols": "Ga P Ga P Ga P Ga P Ga P Ga P Ga P Ga P Ga P Ga P Ga P Ga P Ga P Ga P Ga P Ga P Ga P Ga P Ga P Ga P Ga P Ga P Ga P Ga P Ga P Ga P Ga P Ga P Ga P Ga P O Bi Se Bi O O Bi Se Bi O O Bi Se Bi O O Bi Se Bi O O Bi Se Bi O O Bi Se Bi O O Bi Se Bi O O Bi Se Bi O O Bi Se Bi O O Bi Se Bi O O Bi Se Bi O O Bi Se Bi O O Bi Se Bi O O Bi Se Bi O O Bi Se Bi O O Bi Se Bi O", "substrate_atoms": 60, "positions_from_the_learned_potential_A": [[1.92, 2.34, 8.0], [3.84, 1.2, 7.4], [3.84, 0.0, 9.45], [1.92, 4.08, 9.54], [1.92, 2.7, 11.47], [3.84, 1.34, 11.43], [0.0, 0.0, 13.37], [1.92, 4.08, 13.37], [1.92, 2.72, 15.29], [0.0, 1.36, 15.29], [0.0, 0.0, 17.21], [1.92, 4.08, 17.21], [1.92, 2.72, 19.13], [0.0, 1.36, 19.13], [3.84, 0.04, 21.09], [1.92, 4.02, 21.16], [1.93, 2.57, 23.1], [0.0, 1.19, 23.2], [3.84, 15.79, 24.94], [1.93, 4.22, 24.78], [1.92, 7.77, 8.0], [3.84, 6.64, 7.4], [3.84, 5.44, 9.45], [1.92, 9.51, 9.54], [1.92, 8.14, 11.47], [3.84, 6.77, 11.43], [0.0, 5.43, 13.37], [1.92, 9.51, 13.37], [1.92, 8.15, 15.29], [0.0, 6.79, 15.29], [0.0, 5.43, 17.21], [1.92, 9.51, 17.21], [1.92, 8.15, 19.13], [0.0, 6.79, 19.13], [0.0, 5.44, 21.09], [1.92, 9.5, 21.01], [1.92, 8.32, 23.04], [3.84, 6.96, 22.92], [0.01, 5.53, 24.69], [1.92, 9.71, 24.93], [1.92, 13.21, 8.0], [3.84, 12.07, 7.4], [3.84, 10.87, 9.45], [1.92, 14.95, 9.54], [1.92, 13.57, 11.47], [3.84, 12.2, 11.43], [0.0, 10.87, 13.37], [1.92, 14.94, 13.37], [1.92, 13.59, 15.29], [0.0, 12.23, 15.29], [0.0, 10.87, 17.21], [1.92, 14.94, 17.21], [1.92, 13.59, 19.13], [0.0, 12.23, 19.13], [0.0, 10.8, 20.95], [1.92, 15.03, 20.97], [1.92, 13.53, 22.72], [3.84, 12.26, 22.72], [3.84, 11.04, 24.65], [1.92, 14.52, 24.79], [3.84, 0.88, 48.6], [0.0, 3.17, 47.97], [1.92, 5.46, 47.72], [1.92, 0.04, 47.77], [1.92, 2.15, 47.15], [0.0, 3.38, 45.76], [0.01, 5.66, 45.21], [0.0, 0.0, 45.09], [1.92, 2.47, 44.87], [1.92, 4.69, 44.28], [0.0, 6.03, 42.9], [1.93, 0.12, 42.24], [0.0, 2.61, 42.15], [1.92, 5.06, 42.05], [1.92, 7.32, 41.4], [1.92, 0.47, 39.99], [1.93, 2.71, 39.33], [0.0, 5.2, 39.24], [0.0, 15.8, 39.14], [0.0, 1.76, 38.49], [1.92, 3.05, 37.08], [1.93, 5.3, 36.43], [1.92, 15.94, 36.33], [0.0, 2.08, 36.24], [0.0, 4.35, 35.58], [1.92, 5.64, 34.17], [0.0, 16.04, 33.52], [1.92, 2.22, 33.43], [0.0, 4.67, 33.33], [0.0, 6.94, 32.68], [0.0, 0.08, 31.26], [0.0, 2.41, 30.58], [1.92, 4.81, 30.68], [0.01, 7.2, 30.48], [1.92, 1.4, 29.74], [0.01, 2.68, 28.32], [3.84, 5.39, 27.43], [1.93, 7.35, 27.81], [1.93, 1.77, 27.59], [1.93, 3.82, 26.36], [1.92, 9.03, 48.6], [1.92, 11.32, 47.97], [3.84, 13.61, 47.72], [3.84, 8.19, 47.77], [0.0, 10.31, 47.15], [1.92, 11.54, 45.76], [1.93, 13.81, 45.21], [1.92, 8.16, 45.09], [0.0, 10.62, 44.87], [3.84, 12.84, 44.28], [1.92, 14.18, 42.9], [0.0, 8.27, 42.24], [1.92, 10.76, 42.15], [0.0, 13.21, 42.05], [0.0, 15.48, 41.4], [0.0, 8.62, 39.99], [0.0, 10.86, 39.33], [1.92, 13.35, 39.24], [1.92, 7.65, 39.14], [1.92, 9.91, 38.49], [0.0, 11.21, 37.08], [0.0, 13.45, 36.43], [0.0, 7.79, 36.33], [1.92, 10.23, 36.24], [1.92, 12.5, 35.58], [0.0, 13.79, 34.17], [1.93, 7.88, 33.52], [0.0, 10.37, 33.43], [1.92, 12.82, 33.33], [1.92, 15.09, 32.68], [1.92, 8.26, 31.28], [1.92, 10.51, 30.56], [0.0, 13.0, 30.38], [1.93, 15.39, 30.46], [0.0, 9.55, 29.74], [1.92, 10.86, 28.24], [1.92, 13.11, 27.2], [0.01, 15.64, 27.49], [0.0, 9.83, 27.52], [3.84, 12.03, 26.37]], "relaxed_positions_A": [[1.92, 2.34, 8.0], [3.84, 1.2, 7.4], [3.84, 0.0, 9.45], [1.92, 4.08, 9.54], [1.92, 2.7, 11.47], [3.84, 1.34, 11.43], [0.0, 0.0, 13.37], [1.92, 4.08, 13.37], [1.92, 2.72, 15.29], [0.0, 1.36, 15.29], [0.0, 0.0, 17.21], [1.92, 4.08, 17.21], [1.92, 2.72, 19.13], [0.0, 1.36, 19.13], [3.84, 0.04, 21.1], [1.92, 4.01, 21.17], [1.92, 2.57, 23.13], [0.0, 1.19, 23.2], [3.84, 15.79, 24.94], [1.92, 4.23, 24.79], [1.92, 7.77, 8.0], [3.84, 6.64, 7.4], [3.84, 5.44, 9.45], [1.92, 9.51, 9.54], [1.92, 8.14, 11.47], [3.84, 6.77, 11.43], [0.0, 5.43, 13.37], [1.92, 9.51, 13.37], [1.92, 8.15, 15.29], [0.0, 6.79, 15.29], [0.0, 5.43, 17.21], [1.92, 9.51, 17.21], [1.92, 8.15, 19.13], [0.0, 6.79, 19.13], [0.0, 5.44, 21.1], [1.92, 9.5, 21.02], [1.92, 8.31, 23.04], [3.84, 6.97, 22.93], [0.0, 5.55, 24.72], [1.92, 9.7, 24.94], [1.92, 13.21, 8.0], [3.84, 12.07, 7.4], [3.84, 10.87, 9.45], [1.92, 14.95, 9.54], [1.92, 13.57, 11.47], [3.84, 12.2, 11.43], [0.0, 10.87, 13.37], [1.92, 14.94, 13.37], [1.92, 13.59, 15.29], [0.0, 12.23, 15.29], [0.0, 10.87, 17.21], [1.92, 14.94, 17.21], [1.92, 13.59, 19.13], [0.0, 12.23, 19.13], [0.0, 10.8, 20.95], [1.92, 15.02, 20.97], [1.92, 13.54, 22.73], [3.84, 12.26, 22.73], [3.84, 11.04, 24.66], [1.92, 14.51, 24.81], [3.84, 0.88, 48.62], [0.0, 3.17, 48.0], [1.92, 5.47, 47.74], [1.92, 0.05, 47.79], [1.92, 2.16, 47.17], [0.0, 3.39, 45.78], [0.01, 5.66, 45.23], [0.0, 0.01, 45.11], [1.92, 2.48, 44.89], [1.92, 4.7, 44.3], [0.0, 6.04, 42.92], [1.92, 0.13, 42.26], [0.0, 2.62, 42.17], [1.92, 5.06, 42.08], [1.92, 7.33, 41.42], [1.92, 0.47, 40.01], [1.92, 2.72, 39.36], [0.0, 5.21, 39.27], [0.0, 15.8, 39.17], [0.0, 1.77, 38.52], [1.92, 3.06, 37.1], [1.92, 5.3, 36.45], [1.92, 15.94, 36.36], [0.0, 2.09, 36.26], [0.0, 4.35, 35.61], [1.92, 5.65, 34.2], [0.0, 16.04, 33.54], [1.92, 2.23, 33.45], [0.0, 4.68, 33.35], [0.0, 6.94, 32.7], [0.0, 0.09, 31.28], [0.0, 2.4, 30.57], [1.92, 4.81, 30.7], [0.0, 7.2, 30.5], [1.92, 1.42, 29.73], [0.0, 2.7, 28.31], [3.84, 5.34, 27.48], [1.92, 7.36, 27.87], [1.92, 1.76, 27.58], [1.93, 3.85, 26.38], [1.92, 9.03, 48.62], [1.92, 11.32, 48.0], [3.84, 13.62, 47.74], [3.84, 8.2, 47.79], [-0.0, 10.31, 47.17], [1.92, 11.54, 45.78], [1.93, 13.82, 45.23], [1.92, 8.16, 45.11], [0.0, 10.63, 44.89], [3.84, 12.85, 44.3], [1.92, 14.19, 42.92], [0.0, 8.28, 42.26], [1.92, 10.77, 42.17], [0.0, 13.22, 42.08], [0.0, 15.48, 41.42], [0.0, 8.63, 40.01], [0.0, 10.87, 39.36], [1.92, 13.36, 39.27], [1.92, 7.65, 39.17], [1.92, 9.92, 38.52], [0.0, 11.21, 37.1], [0.0, 13.45, 36.45], [0.0, 7.79, 36.36], [1.92, 10.24, 36.26], [1.92, 12.51, 35.61], [0.0, 13.8, 34.2], [1.92, 7.89, 33.54], [0.0, 10.38, 33.45], [1.92, 12.83, 33.35], [1.92, 15.09, 32.7], [1.92, 8.27, 31.3], [1.92, 10.49, 30.55], [0.0, 13.02, 30.38], [1.92, 15.38, 30.49], [0.0, 9.55, 29.75], [1.92, 10.84, 28.24], [1.92, 13.08, 27.22], [0.0, 15.65, 27.5], [0.0, 9.79, 27.53], [3.84, 12.03, 26.39]], "largest_force_eV_per_A": 0.037}, "notes_on_the_results": {"warnings": ["The comparison with measurements had no search of the whole zone, and took every spin–orbit shift from r²SCAN, so it doesn't test how the edges of Bi₂O₂Se are found here."]}, "run_times": ["structure search with the learned potential PET-MAD and D3 (140 atoms): 290 s on 16 vCPUs (AMD EPYC).", "r²SCAN+rVV10 potentials and edges of a bulk crystal in our DFT code, 2 runs (2 to 5 atoms): 3 to 5 s each on 16 vCPUs (AMD EPYC).", "HSE06 band edges of a bulk crystal in our DFT code, 2 runs (2 to 5 atoms): 6 to 8 s each on 16 vCPUs (AMD EPYC, Intel Xeon).", "r²SCAN+rVV10 relaxation of a slab in our DFT code, 3 runs (60 to 140 atoms): 50 to 318 s each on 16 vCPUs (AMD EPYC, Intel Xeon).", "r²SCAN+rVV10 single point of a slab in our DFT code, 3 runs (60 to 140 atoms): 34 to 260 s each on 16 vCPUs (AMD EPYC).", "HSE06 band edges of GaP, at listed points and over the zone, in our DFT code (2 atoms): 10 s on 16 vCPUs (AMD EPYC).", "HSE06 band edges of Bi₂O₂Se, at listed points and over the zone, in our DFT code (5 atoms): 14 s on 16 vCPUs (AMD EPYC).", "HSE06 band edges of Bi₂O₂Se over the zone, without and with spin–orbit coupling, each started from r²SCAN, in our DFT code (5 atoms): 34 s on 16 vCPUs (Intel Xeon)."]}